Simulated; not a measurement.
{"property": "segregation of a dopant, solute or vacancy to a planar fault", "host": "InN", "host_structure": "wurtzite", "fault": "I2 stacking fault on (0 0 0 1)", "guest": "Ti on a site of In, at a charge of +1", "series": ["Guests on sites of In at the I2 stacking fault on (0 0 0 1) in wurtzite InN"], "definition": "A segregation energy is that of the cell with the guest at a site, less that with it at the reference, 11.1 Å from the fault's middle. A negative one means that the fault binds the guest. The cell has a uniform background of opposite charge, and no free carriers. The record is for this charge alone, which needn't be the stable one. The fault is polar: in r²SCAN an electron's potential energy steps by −0.19 eV across it, as the height rises towards the cation face. So a positive guest lies 0.190 eV higher anywhere above the fault, until free carriers screen the step. Its energies are shifted to count from the crystal on the other side, with the repeated cell's own field taken out. Every method takes r²SCAN's step, so they agree more than they otherwise would.", "method": "r²SCAN, with plane waves and PAW, in a fixed periodic cell of 192 sites, in which the faults lie 23 Å apart and the guest 12.3 Å from its images. The learned potential PET-MAD, which knows no charge, relaxed 24 starts, with the guest or its neighbours pushed off each site. r²SCAN relaxed every atom, from each ideal site, shaken and without symmetry. The plane waves faded out smoothly about a cutoff of 510 eV, with Gaussian smearing of 0.01 eV, and energies are taken to zero width. The k-mesh was 2×2×1, shifted off Γ. The DFT code's search for lower electronic states ran on each final structure, and included magnetic ones. HSE06 and PBEsol repeated the main sites as single points on r²SCAN's structures, at 480 and 480 eV. The structures were scaled by 0.998 for PBEsol, which brings the pure host to that functional's own volume. There is no spin–orbit coupling, and no vibration or temperature. Neighbours are listed out to 2.64 Å, or to 1.22 times the nearest one's distance if that is more.", "known_errors": "No segregation energy has been checked against a measurement. Wider or longer cells moved ten guests' energies by 0.003 eV (3%) on average, and at most by 0.019. A search with about three times the starts, and harder shakes, changed one of 32 cases drawn at random by over 0.01 eV: an interstitial H, by 0.08. None of those guests had a lone pair.", "segregation_energy_on_the_site_nearest_the_fault's_middle_eV": {"r2SCAN": 0.143, "HSE06": 0.143, "PBEsol": 0.141}, "agreement": "The methods agree on the sign. They span 0.002, or 1% of their mean size.", "lowest_site_near_the_fault": {"height_ang": -5.39, "segregation_energy_eV": {"r2SCAN": 0.003, "HSE06": -0.003, "PBEsol": 0.008}}, "sites": [{"height_ang": 0.35, "segregation_energy_eV": {"r2SCAN": 0.143, "HSE06": 0.143, "PBEsol": 0.141}, "r2SCAN": {"without_the_guest": {"stacking": "cubic", "neighbours_ang": "3 N at 2.166, 1 N at 2.174", "bader_charge_e": 1.54}, "neighbours_ang": "4 N at 1.960", "move_off_the_site_ang": 0.01, "bader_charge_e": 2.04, "gap_on_a_mesh_that_misses_the_band_edges_eV": 1.06}}, {"height_ang": -2.53, "segregation_energy_eV": {"r2SCAN": 0.053, "HSE06": 0.049, "PBEsol": 0.057}, "r2SCAN": {"without_the_guest": {"stacking": "cubic", "neighbours_ang": "3 N at 2.164, 1 N at 2.174", "bader_charge_e": 1.55}, "neighbours_ang": "4 N at 1.960", "move_off_the_site_ang": 0.01, "bader_charge_e": 2.05, "gap_on_a_mesh_that_misses_the_band_edges_eV": 1.1}}, {"height_ang": 3.22, "segregation_energy_eV": {"r2SCAN": 0.191}, "r2SCAN": {"without_the_guest": {"stacking": "hexagonal", "neighbours_ang": "4 N at 2.165", "bader_charge_e": 1.54}, "neighbours_ang": "1 N at 1.948, 3 N at 1.963", "move_off_the_site_ang": 0.02, "bader_charge_e": 2.05, "gap_on_a_mesh_that_misses_the_band_edges_eV": 1.04}}, {"height_ang": -5.39, "segregation_energy_eV": {"r2SCAN": 0.003, "HSE06": -0.003, "PBEsol": 0.008}, "r2SCAN": {"without_the_guest": {"stacking": "hexagonal", "neighbours_ang": "3 N at 2.163, 1 N at 2.168", "bader_charge_e": 1.55}, "neighbours_ang": "1 N at 1.949, 3 N at 1.964", "move_off_the_site_ang": 0.0, "bader_charge_e": 2.05, "gap_on_a_mesh_that_misses_the_band_edges_eV": 1.13}}, {"height_ang": 8.95, "segregation_energy_eV": {"r2SCAN": 0.19}, "r2SCAN": {"without_the_guest": {"stacking": "hexagonal", "neighbours_ang": "3 N at 2.163, 1 N at 2.168", "bader_charge_e": 1.55}, "neighbours_ang": "1 N at 1.948, 3 N at 1.964", "move_off_the_site_ang": 0.0, "bader_charge_e": 2.05, "gap_on_a_mesh_that_misses_the_band_edges_eV": 1.06}}, {"height_ang": -11.12, "role": "the reference", "stands_at_eV": 0.0, "r2SCAN": {"without_the_guest": {"stacking": "hexagonal", "neighbours_ang": "3 N at 2.163, 1 N at 2.168", "bader_charge_e": 1.55}, "neighbours_ang": "1 N at 1.948, 3 N at 1.964", "move_off_the_site_ang": 0.0, "bader_charge_e": 2.05, "gap_on_a_mesh_that_misses_the_band_edges_eV": 1.1}}], "clean_fault_r2SCAN": {"energy_mJ_per_m2": 83.4, "expansion_along_the_normal_ang": 0.038, "volume_for_each_site_ang3": 15.62}, "perfect_crystal_r2SCAN": {"space_group": "P6_3mc (186)", "unstrained_cell_to_which_the_indices_refer": {"a_ang": 3.548, "b_ang": 3.548, "c_ang": 5.722, "alpha": 90.0, "beta": 90.0, "gamma": 120.0}, "bulk_modulus_at_fixed_shape_and_sites_GPa": 140, "unstrained_gap_eV": 0.08}, "structures_r2SCAN": {"about": "The atoms are those nearest the guest, in Å from it, with z along the fault's normal.", "cell_ang": [[10.643, -6.145, 0.0], [0.0, 12.289, 0.0], [-1.774, -1.024, 22.926]], "at_a_height_of_0.35_ang": ["Ti 0.000 0.000 0.000", "N -1.605 -0.926 -0.638", "N 0.000 0.000 1.960", "N 0.000 1.853 -0.638", "N 1.605 -0.926 -0.638", "In -1.769 1.021 2.839", "In 0.000 -2.043 2.839", "In 1.769 1.021 2.839", "In -1.750 -1.010 -2.870", "In 0.000 2.020 -2.870", "In 1.749 -1.010 -2.870", "In 1.772 3.045 -0.002", "In 3.523 0.012 -0.002", "In -3.523 0.012 -0.001", "In -1.772 3.045 -0.002", "In -1.751 -3.057 -0.001", "In 1.751 -3.057 -0.001"], "at_the_reference": ["Ti 0.000 0.000 0.000", "N 0.000 0.000 1.948", "N 1.611 0.930 -0.631", "N 0.000 -1.860 -0.630", "N -1.610 0.930 -0.631", "In 1.770 1.021 2.830", "In 0.000 -2.043 2.831", "In -1.769 1.022 2.830", "In 0.000 -2.025 -2.854", "In -1.753 1.012 -2.854", "In 1.754 1.012 -2.854", "In -3.525 -0.014 -0.003", "In 1.751 3.060 -0.003", "In 3.526 -0.014 -0.003", "In -1.774 -3.046 -0.003", "In 1.775 -3.047 -0.003", "In -1.751 3.060 -0.003", "N 0.000 0.000 -3.573"]}, "run_times": ["r²SCAN relaxation of the perfect crystal, in the DFT code (4 atoms): 14 s on 8 vCPUs (AMD EPYC).", "r²SCAN relaxation of a fault, with single points of it and of the perfect crystal, in the DFT code, 2 runs (16 to 36 atoms): 78 to 188 s each on 16 vCPUs (AMD EPYC).", "a search of a guest's sites and forms on the learned potential PET-MAD (192 atoms): 103 s on 16 vCPUs (AMD EPYC).", "r²SCAN runs of the wide cell without a guest, in the DFT code, 2 runs (192 atoms): 22 to 160 s each on 16 vCPUs (AMD EPYC).", "r²SCAN relaxation and single point of a guest at one site, in the DFT code, 6 runs (192 atoms): 526 to 1,772 s each on 16 vCPUs (AMD EPYC, Intel Xeon).", "HSE06 single points on r²SCAN's structures, in the DFT code (192 atoms): 101 s on one H100.", "PBEsol search for the perfect crystal's volume, in the DFT code (4 atoms): 5 s on 8 vCPUs (AMD EPYC).", "PBEsol single points on r²SCAN's structures, in the DFT code, 4 runs (192 atoms): 298 to 1,085 s each on 16 vCPUs (Intel Xeon, Intel Xeon Platinum 8488C)."]}